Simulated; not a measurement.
{"property": "nucleation of a metal on a surface: a small cluster, flat against heaped", "metal": "Ag", "atoms": 4, "substrate": "bare GaN(10-10)", "series": ["Ag clusters on bare GaN(10-10), by the number of atoms", "Clusters of 4 atoms on bare GaN(10-10), by the metal", "Clusters of 4 Ag atoms, by the substrate"], "slab": "The slab was cut from the bulk crystal, with 4 bilayers and a bare, relaxed back. The lowest 2 are held. Its cell has 96 atoms.", "method": "Plane-wave PAW DFT, with a dipole correction, a 2×2 k-mesh and 0.03 eV of Gaussian smearing, from which the energies are extrapolated to none. r²SCAN+rVV10 (cutoff 510 eV) chose the structures. PBEsol (510 eV) and rev-vdW-DF2 (510 eV) relaxed those again wherever they give a value, with no wider search. All are on r²SCAN+rVV10's lattice. HSE06+D3(BJ) (510 eV) gives single points on r²SCAN+rVV10's structures. In the DFT code each final energy had a search for lower electronic states with collinear spins, which doesn't try every magnetic order. There is no spin–orbit, zero-point or thermal term, and no vibrations were calculated. The free atom is in each method's lowest state, which needn't be the real atom's.", "search": "The learned potentials PET-MAD-S v1.6.0 and PET-OMat-S v1.0.0 (with D3) and a third one relaxed 450 random, grown and altered starts, and any that split or came within 4.3 Å of its periodic image was dropped. r²SCAN+rVV10 at 450 eV on a 1×1 k-mesh shifted off Γ began to relax 16 of their low structures, and went on with 7, of which 3 had the full settings. A potential also chose some of the relaxations' steps, but every structure here ends on DFT's own forces (at most 0.06 eV/Å, or 0.08 in the other relaxed methods).", "definitions": "A cluster is heaped if an atom sits on top of others, or stands over 1.2 Å above one and clearly further from the slab, so an upright one counts. Any other is called flat, and can be tilted, puckered or even three-dimensional. Either may be a saddle. One under which a bond of the slab has parted counts apart, as reacted. Reactions, alloying and defects weren't searched for. But for their difference, the energies are of the lower of flat and heaped, and a positive binding is a gain.", "known_errors": "This method missed our own marks against measurements. In r²SCAN+rVV10, dimers' binding on metals had a median error of 47% (0.09 eV; always guessing the measured median gives 34%), too strong in 6 of 14, with the right sign in 10 of 11 changes over 0.1 eV. Lone atoms' binding, nearly all on metals, had a median error of 26% (0.53 eV; always guessing the measured median gives 15%), too strong in 21 of 26, with the right sign in 48 of 62 changes over 0.1 eV. Whether the flat cluster of six is the lower gave the observed wetting in 50 of 59 pairs, and wrongly said 'wets' in 9 and 'does not wet' in 0, while guessing that metals alone are wetted gets 50. No nitride, silica or passivated face was among these. A search of twice the effort from another seed, on 25 random pairs of this sort, ended over 0.1 eV lower for 8 of 129 structures and as much higher for 1 (by at most 1.2 eV, or 11% of that one's binding against free atoms). It found 6 forms that the first hadn't, and missed 3. With a denser mesh (and a metal one layer thicker) or a wider sheet, the binding per atom of 12 clusters of four against free atoms moved by at most 0.09 eV (2%). Heaped less flat moved by at most 0.11 eV (10% of its mean size), but for one case whose new search missed the lowest heap, by 2.0 eV.", "energies_eV": {"heaped less flat, for the whole cluster (positive if flat is lower)": {"r²SCAN+rVV10": 0.52, "PBEsol": 0.39, "rev-vdW-DF2": 0.31, "HSE06+D3(BJ)": 0.43}, "binding per atom, against lone adatoms": {"r²SCAN+rVV10": 0.65, "PBEsol": 0.72, "rev-vdW-DF2": 0.61, "HSE06+D3(BJ)": 0.66}, "binding of the last atom, against a lone adatom": {"r²SCAN+rVV10": 0.86, "PBEsol": 0.96, "rev-vdW-DF2": 0.84}, "energy per atom over the bulk metal": {"r²SCAN+rVV10": 0.83, "PBEsol": 0.82, "rev-vdW-DF2": 0.7}, "binding per atom, against free atoms": {"r²SCAN+rVV10": 2.35, "PBEsol": 2.27, "rev-vdW-DF2": 2.07, "HSE06+D3(BJ)": 2.18}, "binding against two clusters, of 2 and 2 atoms": {"r²SCAN+rVV10": 0.53, "PBEsol": 0.51, "rev-vdW-DF2": 0.4, "HSE06+D3(BJ)": 0.52}}, "agreement_on_the_sign": {"heaped less flat, for the whole cluster (positive if flat is lower)": "all 4 methods agree", "binding per atom, against lone adatoms": "all 4 methods agree"}, "structures_in_r²SCAN+rVV10": {"surface_cell_ang": [[10.85, 0.0], [-4.94, 9.09]], "flat": {"shape": "planar", "raised_atoms": 0, "distances_between_neighbours_ang": [2.62, 2.7, 2.73, 2.79, 3.09], "each_atom's_nearest_in_the_slab_ang": ["Ga 2.70, Ga 2.94", "N 2.25", "N 2.25", "Ga 2.62, N 2.84"], "heights_over_the_clean_slab's_highest_atom_but_H_ang": [2.34, 1.79, 1.79, 2.21], "largest_move_of_a_slab_atom_but_H_ang": 0.37, "bader_charge_e": 0.31, "atoms'_Hirshfeld_moments_muB": [0.0, 0.0, 0.0, 0.0], "moment_of_the_cell_muB": 0.0, "highest_filled_and_lowest_empty_level_on_the_mesh_from_the_vacuum_eV": [-4.36, -3.34], "binding_within_the_cluster_lifted_off_and_frozen_eV": 4.85, "binding_of_that_frozen_cluster_to_the_slab_eV": 4.53, "distance_to_its_periodic_image_ang": 6.0, "atoms_from_its_middle_ang": ["Ag -1.13 0.48 0.31", "Ag -1.33 -2.07 -0.24", "Ag 1.34 -0.53 -0.24", "Ag 1.12 2.12 0.17"], "nearest_slab_atoms_ang": ["N 1.95 -1.78 -2.01", "N -0.82 -3.33 -2.03", "Ga -2.39 -0.37 -1.93", "Ga 0.37 1.13 -2.13", "N -0.52 2.77 -2.05", "Ga 0.24 -1.97 -2.90", "Ga 3.08 -0.46 -2.88", "Ga 3.12 2.66 -2.26", "Ga -2.56 -3.51 -2.84", "N 2.27 4.26 -2.00", "N -3.30 1.26 -2.04", "N -0.67 -0.27 -2.95", "N 2.13 1.23 -2.98", "N -3.43 -1.78 -2.89"]}, "heaped": {"shape": "planar", "raised_atoms": 1, "distances_between_neighbours_ang": [2.59, 2.63, 2.7, 2.73], "each_atom's_nearest_in_the_slab_ang": ["N 4.73", "N 2.25, Ga 2.56", "N 2.16", "Ga 2.63"], "heights_over_the_clean_slab's_highest_atom_but_H_ang": [4.44, 1.79, 2.05, 2.68], "largest_move_of_a_slab_atom_but_H_ang": 0.41, "bader_charge_e": 0.2, "atoms'_Hirshfeld_moments_muB": [0.0, 0.0, 0.0, 0.0], "moment_of_the_cell_muB": 0.0, "highest_filled_and_lowest_empty_level_on_the_mesh_from_the_vacuum_eV": [-4.77, -3.56], "binding_within_the_cluster_lifted_off_and_frozen_eV": 4.68, "binding_of_that_frozen_cluster_to_the_slab_eV": 4.19, "distance_to_its_periodic_image_ang": 6.8, "atoms_from_its_middle_ang": ["Ag -1.10 1.10 1.70", "Ag 2.31 -1.76 -0.95", "Ag -1.92 0.54 -0.69", "Ag 0.71 0.12 -0.06"], "nearest_slab_atoms_ang": ["N -2.27 0.10 -2.78", "N 3.01 -2.96 -2.73", "Ga 1.41 -0.01 -2.59", "N 0.51 1.63 -2.75", "Ga -1.37 -1.50 -2.99", "Ga 1.28 -3.12 -3.57", "Ga -1.13 1.42 -3.60", "Ga 4.09 -1.59 -3.55", "N 0.39 -1.40 -3.64", "N 3.13 0.09 -3.61"]}}, "states_in_HSE06+D3(BJ)": {"flat": {"moment_of_the_cell_muB": 0.0, "highest_filled_and_lowest_empty_level_on_the_mesh_from_the_vacuum_eV": [-4.4, -2.85]}, "heaped": {"moment_of_the_cell_muB": 0.0, "highest_filled_and_lowest_empty_level_on_the_mesh_from_the_vacuum_eV": [-4.88, -3.1]}, "clean slab": {"band_edges_from_the_vacuum_on_a_2x2_mesh_through_Gamma_eV": [-6.27, -3.46]}, "D3's_part_of_heaped_less_flat_which_can_jump_with_coordination_eV": 0.36}, "lone_adatom": {"binding_against_the_free_atom_eV": {"r²SCAN+rVV10": 1.7, "PBEsol": 1.55, "rev-vdW-DF2": 1.46, "HSE06+D3(BJ)": 1.52}, "in_r²SCAN+rVV10": {"each_atom's_nearest_in_the_slab_ang": ["N 2.23"], "heights_over_the_clean_slab's_highest_atom_but_H_ang": [1.74], "largest_move_of_a_slab_atom_but_H_ang": 0.29, "bader_charge_e": 0.14, "atoms'_Hirshfeld_moments_muB": [0.4], "moment_of_the_cell_muB": 1.0, "highest_filled_and_lowest_empty_level_on_the_mesh_from_the_vacuum_eV": [-4.68, -3.99]}}, "free_atom's_unpaired_electrons": {"r²SCAN+rVV10": 1.0, "PBEsol": 1.0, "rev-vdW-DF2": 1.0, "HSE06+D3(BJ)": 1.0}, "bulk_metal_cohesive_energy_eV": {"r²SCAN+rVV10": 3.17, "PBEsol": 3.09, "rev-vdW-DF2": 2.77}, "clean_slab_in_r²SCAN+rVV10": {"band_edges_from_the_vacuum_on_a_2x2_mesh_through_Gamma_eV": [-5.87, -3.91]}, "other_runs": "Those of the lone adatom, the clean slab and the other references are in this pair's record of two atoms, and each smaller cluster's in its own.", "run_times": ["relaxations with a learned potential, and not DFT, 5 runs (100 atoms): 1 to 18 s each on one shared H100.", "search for a cluster's structures on the learned potential PET-MAD-S v1.6.0 (100 atoms): 446 s on 8 vCPUs (Intel Xeon).", "search for a cluster's structures on the learned potential PET-OMat-S v1.0.0 (100 atoms): 285 s on 8 vCPUs (Intel Xeon).", "r²SCAN+rVV10 points of a first look at a cluster, in the DFT code, 7 runs (100 atoms): 78 to 386 s each on 8 vCPUs (AMD EPYC, Intel Xeon).", "r²SCAN+rVV10 points of a first look at a cluster (first steps chosen on PET-MAD-S v1.6.0, corrected to them), in the DFT code, 4 runs (100 atoms): 88 to 234 s each on 8 vCPUs (AMD EPYC, Intel Xeon).", "r²SCAN+rVV10 points of a first look at a cluster (first steps chosen on PET-OMat-S v1.0.0, corrected to them), in the DFT code, 5 runs (100 atoms): 85 to 167 s each on 8 vCPUs (AMD EPYC, AMD EPYC 9755).", "r²SCAN+rVV10 points that relax a cluster (first steps chosen on PET-OMat-S v1.0.0, corrected to them), in the DFT code, 2 runs (100 atoms): 71 to 242 s each on 8 vCPUs (AMD EPYC, AMD EPYC 9755).", "r²SCAN+rVV10 points that relax a cluster (first steps chosen on PET-MAD-S v1.6.0, corrected to them), in the DFT code, 3 runs (100 atoms): 57 to 286 s each on 8 vCPUs (AMD EPYC, Intel Xeon).", "r²SCAN+rVV10 points that relax a cluster, with the search for lower states (first steps chosen on PET-MAD-S v1.6.0, corrected to them), in the DFT code, 2 runs (100 atoms): 351 to 620 s each on 16 vCPUs (AMD EPYC, Intel Xeon).", "r²SCAN+rVV10 points that relax a cluster, with the search for lower states, in the DFT code (100 atoms): 456 s on 16 vCPUs (Intel Xeon).", "PBEsol points that relax a cluster, with the search for lower states (first steps chosen on PET-MAD-S v1.6.0, corrected to them), in the DFT code (100 atoms): 167 s on 16 vCPUs (AMD EPYC).", "rev-vdW-DF2 points that relax a cluster, with the search for lower states (first steps chosen on PET-MAD-S v1.6.0, corrected to them), in the DFT code (100 atoms): 183 s on 16 vCPUs (AMD EPYC).", "HSE06+D3(BJ) single point of a cluster on its slab, with the search for lower states, in the DFT code, 2 runs (100 atoms): 1,291 to 1,571 s each on 32 vCPUs (Intel Xeon).", "r²SCAN+rVV10 single points of a cluster lifted off its slab, with the search for lower states, in the DFT code, 2 runs (4 atoms): 54 to 99 s each on 8 vCPUs (AMD EPYC 9755).", "PBEsol points that relax a cluster, with the search for lower states, in the DFT code (100 atoms): 516 s on 16 vCPUs (Intel Xeon Platinum 8259CL).", "rev-vdW-DF2 points that relax a cluster, with the search for lower states, in the DFT code (100 atoms): 509 s on 16 vCPUs (Intel Xeon)."]}